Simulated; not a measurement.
{"series": "Thermal ALD on CoSi₂(110) from Co(acac)2", "what_changes": "the co-reactant", "about": "These values are gathered from the members' own records, and the series may have further members that aren't given here. A pair of members is compared in the methods that have both. The methods disagree on it if two put it in opposite orders, each by more than any stated margin, and it's otherwise too close to tell if one is within that margin. Signs are counted likewise. A percentage is null where the mean size is within the margin. Agreement between methods doesn't show that they're right.", "quantities": [{"quantity": "the lowest temperature at which the film grows, limited or not, in K", "methods_and_checks": ["Our own mean-field simulations of thermal ALD on one face of the film, every 25 °C from 50 to 650 °C, with rate constants from plane-wave DFT: rev-vdW-DF2's structures and vibrations, and each functional's single points. Doses are 10 Pa of the precursor for 2 s and 100 Pa of each co-reactant for 10 s. optB88-vdW is close kin to rev-vdW-DF2, and RPBE has no dispersion, which can give a molecule a false barrier to landing. The model has only the film's own surface and buries free carbon only where a quantity says so, so it can miss the decomposition that ends a real window. It assumes that by-products never return, so that an uphill cycle can run, that a dose of Si or B limits itself, and that just one layer of a compound film can react in a cycle, and mixes freely. It also assumes that H and a co-reactant's own species don't crowd the precursor's, though in DFT's layers they do. Many windows rest on that, so a note gives rev-vdW-DF2's value with shared crowding where it differs. Each cycle has its own list of steps, whose choice can change a carbon-bearing precursor's growth hundreds of times, and decide whether there is any. A full layer can jam, since a step's products need their whole size in it, which can give a false lack of growth. Growth can be very sensitive to those sizes: making one residue 7% smaller cut one cycle's a hundredfold, and giving fragments that differ only in H their own sizes, in place of one, moved some onsets by over 200 K, in several functionals alike. Growth counts as the film's where it's near its composition, the precursor doesn't go on depositing with its residues, and no one foreign solid stays favoured, with over one atom a nm² of its foreign elements on the face, through all the doses (in unlimited growth, the precursor's) of the last cycle, or of most of the last ones where they swing. One usually is after some dose, so a real film may be impure. Growth doesn't count as self-limited where a longer dose of the precursor, or of a co-reactant with Al or Zn, was found to raise the deposit steeply, to several layers. All four functionals put every checked deposition from a halide, a carbonyl or RuO4 too far uphill, by about half of its enthalpy's mean size, so a lack of growth, or etching, may be false even where they agree. This model missed our pass mark against published processes (70% of each outcome right, and temperatures within 50 K, better than guessing their median and 75% in order). So did an earlier version, whose cases guided its changes. It ran at its own doses, on flat faces, and is fitted to no case, but wasn't built blind to any. Growth counted, self-limited or not, at any temperature that the paper tried, unless one foreign solid stayed favoured. The figures are rev-vdW-DF2's. Its new cases are too few for a pass. Of 6 processes that grew the metal, it grew it in 3, but all of those are just old cases with one more dose. In 6 that grew an oxide or a nitride, it grew no metal, but nothing else either. For 7 precursors, its temperatures of decomposition were a mean 219 K from the published ones (42% of the absolute temperature; +162 K with its sign), or 120 K (23%; +40 K) if their carbon can become graphite, against 85 K for guessing their median. Many of the published ones are only upper bounds, and one is disputed. On the old cases, which are no test of the changes, it grew the metal in 19 of the 24 that did (RPBE in 4, and rev-vdW-DF2 in 2 if every adsorbate crowds every other), and wrongly in 3 of the 11 that didn't. It was off by 78 K (16%; +58 K) in 18 lowest reported temperatures of growth, against 47 K for guessing, and by 267 K (50%; +255 K) in 8 of decomposition, or 126 K (24%; +37 K) with graphite, against 86 K. Temperatures outside 50 to 650 °C count as those ends, and without graphite 9 of the 15 precursors didn't decompose below 650 °C. Most of the processes that grew the metal burn the ligands of Ru, Rh or Ir, and none confirms the model's growth from a chloride, or of a silicide or an aluminide. The model also missed our pass mark on published processes for Co, Cu, Ni, Pt, W and four nitrides, with no silicide or aluminide among them. They were listed beforehand, but the model was then changed after runs on closely related cycles, and a few weren't calculated. In rev-vdW-DF2 it grew the metal in 13 of 15 that did (7 if every adsorbate crowds every other, and 4 in RPBE), though two of those were only a Cu precursor's own decomposition. The count stayed at 13 until more of nitrogen's steps were added, which made it 14, but that came after these results had been seen, so the gain is no test. It grew the metal in just 2 of 12 more that had been set aside as poorer tests. It grew a conducting nitride in 2 of 10 that did, and only from 450 °C. Of 28 that gave an oxide, another nitride or nothing, it wrongly grew the conductor in 11 (4 with that crowding), and nothing in 14. With O₂ or O₃ as the only co-reactant, all 12 processes of Co, Cu, Ni and W really gave oxides, but it gave the metal in 7. It was off by a mean 122 K (23% of the absolute temperature; +89 K with its sign) in 11 lowest reported temperatures of growth, most of all on the nitrides, against 79 K for guessing their median. In 11 temperatures of decomposition, many only bounds and none on Cu or Ni, it was off by 264 K (51%; +264 K), or 135 K (26%; +84 K) with graphite, against 66 K. Those figures count as 650 °C the 2 that didn't grow below that, and the 7 that didn't decompose (1 with graphite)."], "members": [{"member": "Si2Cl6 and then H2", "note": "None up to 923 K in rev-vdW-DF2, r²SCAN+rVV10, optB88-vdW and RPBE. The precursor's carbon has no sink in the model's main runs, so any that stays shuts the face, and limits the growth by assumption. A lack of deposition by the precursor alone, or a window's upper end, is therefore no sign that it's stable. In the other limit, if its carbon can also become graphite with no barrier, which may be too easy, the precursor alone still stops up to 650 °C in rev-vdW-DF2. Other residues, or fragments that don't reach bare C, can still shut the face, so that is no sign of stability either. Each functional takes free Co(acac)2 at its own lowest spin, with 1 unpaired electron in rev-vdW-DF2, but 3 in r²SCAN+rVV10. On the face they all began from rev-vdW-DF2's spin, so one that favours another may bind it too weakly, by up to several tenths of an eV. Near or below the simulated amounts of O*, DFT's layers rebuild the face or react, so their saturation is unsure, and a real face may go on reacting."}, {"member": "Si2H6", "note": "None up to 923 K in rev-vdW-DF2, r²SCAN+rVV10, optB88-vdW and RPBE. The cycles already deposit from 898 K in optB88-vdW (solid C), and only the favouring of that solid keeps this from counting. How much of it would form wasn't calculated. The precursor's carbon has no sink in the model's main runs, so any that stays shuts the face, and limits the growth by assumption. A lack of deposition by the precursor alone, or a window's upper end, is therefore no sign that it's stable. In the other limit, if its carbon can also become graphite with no barrier, which may be too easy, the precursor alone still stops up to 650 °C in rev-vdW-DF2. Other residues, or fragments that don't reach bare C, can still shut the face, so that is no sign of stability either. Each functional takes free Co(acac)2 at its own lowest spin, with 1 unpaired electron in rev-vdW-DF2, but 3 in r²SCAN+rVV10. On the face they all began from rev-vdW-DF2's spin, so one that favours another may bind it too weakly, by up to several tenths of an eV."}, {"member": "Si3H8", "note": "None up to 923 K in rev-vdW-DF2, r²SCAN+rVV10, optB88-vdW and RPBE. The cycles already deposit from 898 K in optB88-vdW (solid C), and only the favouring of that solid keeps this from counting. How much of it would form wasn't calculated. The precursor's carbon has no sink in the model's main runs, so any that stays shuts the face, and limits the growth by assumption. A lack of deposition by the precursor alone, or a window's upper end, is therefore no sign that it's stable. In the other limit, if its carbon can also become graphite with no barrier, which may be too easy, the precursor alone still stops up to 650 °C in rev-vdW-DF2. Other residues, or fragments that don't reach bare C, can still shut the face, so that is no sign of stability either. Each functional takes free Co(acac)2 at its own lowest spin, with 1 unpaired electron in rev-vdW-DF2, but 3 in r²SCAN+rVV10. On the face they all began from rev-vdW-DF2's spin, so one that favours another may bind it too weakly, by up to several tenths of an eV."}, {"member": "SiCl4 and then H2", "note": "None up to 923 K in rev-vdW-DF2, r²SCAN+rVV10, optB88-vdW and RPBE. The precursor's carbon has no sink in the model's main runs, so any that stays shuts the face, and limits the growth by assumption. A lack of deposition by the precursor alone, or a window's upper end, is therefore no sign that it's stable. In the other limit, if its carbon can also become graphite with no barrier, which may be too easy, the precursor alone still stops up to 650 °C in rev-vdW-DF2. Other residues, or fragments that don't reach bare C, can still shut the face, so that is no sign of stability either. Each functional takes free Co(acac)2 at its own lowest spin, with 1 unpaired electron in rev-vdW-DF2, but 3 in r²SCAN+rVV10. On the face they all began from rev-vdW-DF2's spin, so one that favours another may bind it too weakly, by up to several tenths of an eV. Near or below the simulated amounts of O*, DFT's layers rebuild the face or react, so their saturation is unsure, and a real face may go on reacting."}, {"member": "SiH2Cl2", "note": "None up to 923 K in r²SCAN+rVV10, optB88-vdW and RPBE. With shared crowding, none. The cycles already deposit from 873 K in rev-vdW-DF2 (solid SiO2) and 898 K in optB88-vdW (solid SiO2), and only the favouring of that solid keeps this from counting. How much of it would form wasn't calculated. The precursor's carbon has no sink in the model's main runs, so any that stays shuts the face, and limits the growth by assumption. A lack of deposition by the precursor alone, or a window's upper end, is therefore no sign that it's stable. In the other limit, if its carbon can also become graphite with no barrier, which may be too easy, the precursor alone still stops up to 650 °C in rev-vdW-DF2. Other residues, or fragments that don't reach bare C, can still shut the face, so that is no sign of stability either. Each functional takes free Co(acac)2 at its own lowest spin, with 1 unpaired electron in rev-vdW-DF2, but 3 in r²SCAN+rVV10. On the face they all began from rev-vdW-DF2's spin, so one that favours another may bind it too weakly, by up to several tenths of an eV. Near or below the simulated amounts of O* and SiCl*, DFT's layers rebuild the face or react, so their saturation is unsure, and a real face may go on reacting.", "rev-vdW-DF2": 923.0}, {"member": "SiH2I2", "note": "None up to 923 K in rev-vdW-DF2, r²SCAN+rVV10, optB88-vdW and RPBE. The cycles already deposit from 923 K in rev-vdW-DF2 (solid C) and 873 K in optB88-vdW (solid C), and only the favouring of that solid keeps this from counting. How much of it would form wasn't calculated. The precursor's carbon has no sink in the model's main runs, so any that stays shuts the face, and limits the growth by assumption. A lack of deposition by the precursor alone, or a window's upper end, is therefore no sign that it's stable. In the other limit, if its carbon can also become graphite with no barrier, which may be too easy, the precursor alone still stops up to 650 °C in rev-vdW-DF2. Other residues, or fragments that don't reach bare C, can still shut the face, so that is no sign of stability either. Each functional takes free Co(acac)2 at its own lowest spin, with 1 unpaired electron in rev-vdW-DF2, but 3 in r²SCAN+rVV10. On the face they all began from rev-vdW-DF2's spin, so one that favours another may bind it too weakly, by up to several tenths of an eV."}, {"member": "SiH3CH3", "note": "None up to 923 K in rev-vdW-DF2, r²SCAN+rVV10, optB88-vdW and RPBE. The precursor's carbon has no sink in the model's main runs, so any that stays shuts the face, and limits the growth by assumption. A lack of deposition by the precursor alone, or a window's upper end, is therefore no sign that it's stable. In the other limit, if its carbon can also become graphite with no barrier, which may be too easy, the precursor alone still stops up to 650 °C in rev-vdW-DF2. Other residues, or fragments that don't reach bare C, can still shut the face, so that is no sign of stability either. Each functional takes free Co(acac)2 at its own lowest spin, with 1 unpaired electron in rev-vdW-DF2, but 3 in r²SCAN+rVV10. On the face they all began from rev-vdW-DF2's spin, so one that favours another may bind it too weakly, by up to several tenths of an eV."}, {"member": "SiH3Cl", "note": "None up to 923 K in rev-vdW-DF2, r²SCAN+rVV10, optB88-vdW and RPBE. The cycles already deposit from 898 K in optB88-vdW (solid C), and only the favouring of that solid keeps this from counting. How much of it would form wasn't calculated. The precursor's carbon has no sink in the model's main runs, so any that stays shuts the face, and limits the growth by assumption. A lack of deposition by the precursor alone, or a window's upper end, is therefore no sign that it's stable. In the other limit, if its carbon can also become graphite with no barrier, which may be too easy, the precursor alone still stops up to 650 °C in rev-vdW-DF2. Other residues, or fragments that don't reach bare C, can still shut the face, so that is no sign of stability either. Each functional takes free Co(acac)2 at its own lowest spin, with 1 unpaired electron in rev-vdW-DF2, but 3 in r²SCAN+rVV10. On the face they all began from rev-vdW-DF2's spin, so one that favours another may bind it too weakly, by up to several tenths of an eV. Near or below the simulated amounts of O* and SiCl*, DFT's layers rebuild the face or react, so their saturation is unsure, and a real face may go on reacting."}, {"member": "SiH3N(CH3)2", "note": "None up to 923 K in rev-vdW-DF2, r²SCAN+rVV10, optB88-vdW and RPBE. The precursor's carbon has no sink in the model's main runs, so any that stays shuts the face, and limits the growth by assumption. A lack of deposition by the precursor alone, or a window's upper end, is therefore no sign that it's stable. In the other limit, if its carbon can also become graphite with no barrier, which may be too easy, the precursor alone still stops up to 650 °C in rev-vdW-DF2. Other residues, or fragments that don't reach bare C, can still shut the face, so that is no sign of stability either. Each functional takes free Co(acac)2 at its own lowest spin, with 1 unpaired electron in rev-vdW-DF2, but 3 in r²SCAN+rVV10. On the face they all began from rev-vdW-DF2's spin, so one that favours another may bind it too weakly, by up to several tenths of an eV. Near or below the simulated amounts of O*, DFT's layers rebuild the face or react, so their saturation is unsure, and a real face may go on reacting."}, {"member": "SiH4", "note": "None up to 923 K in rev-vdW-DF2, r²SCAN+rVV10, optB88-vdW and RPBE. The cycles already deposit from 898 K in optB88-vdW (solid C), and only the favouring of that solid keeps this from counting. How much of it would form wasn't calculated. The precursor's carbon has no sink in the model's main runs, so any that stays shuts the face, and limits the growth by assumption. A lack of deposition by the precursor alone, or a window's upper end, is therefore no sign that it's stable. In the other limit, if its carbon can also become graphite with no barrier, which may be too easy, the precursor alone still stops up to 650 °C in rev-vdW-DF2. Other residues, or fragments that don't reach bare C, can still shut the face, so that is no sign of stability either. Each functional takes free Co(acac)2 at its own lowest spin, with 1 unpaired electron in rev-vdW-DF2, but 3 in r²SCAN+rVV10. On the face they all began from rev-vdW-DF2's spin, so one that favours another may bind it too weakly, by up to several tenths of an eV."}, {"member": "SiH4 and then H2", "note": "None up to 923 K in r²SCAN+rVV10, optB88-vdW and RPBE. With shared crowding, none. The cycles already deposit from 848 K in rev-vdW-DF2 (solid SiO2), 923 K in r²SCAN+rVV10 (solid SiO2) and 873 K in optB88-vdW (solid SiO2), and only the favouring of that solid keeps this from counting. How much of it would form wasn't calculated. The precursor's carbon has no sink in the model's main runs, so any that stays shuts the face, and limits the growth by assumption. A lack of deposition by the precursor alone, or a window's upper end, is therefore no sign that it's stable. In the other limit, if its carbon can also become graphite with no barrier, which may be too easy, the precursor alone still stops up to 650 °C in rev-vdW-DF2. Other residues, or fragments that don't reach bare C, can still shut the face, so that is no sign of stability either. Each functional takes free Co(acac)2 at its own lowest spin, with 1 unpaired electron in rev-vdW-DF2, but 3 in r²SCAN+rVV10. On the face they all began from rev-vdW-DF2's spin, so one that favours another may bind it too weakly, by up to several tenths of an eV. Near or below the simulated amounts of O*, DFT's layers rebuild the face or react, so their saturation is unsure, and a real face may go on reacting.", "rev-vdW-DF2": 923.0}, {"member": "SiHCl3 and then H2", "note": "None up to 923 K in rev-vdW-DF2, r²SCAN+rVV10, optB88-vdW and RPBE. The precursor's carbon has no sink in the model's main runs, so any that stays shuts the face, and limits the growth by assumption. A lack of deposition by the precursor alone, or a window's upper end, is therefore no sign that it's stable. In the other limit, if its carbon can also become graphite with no barrier, which may be too easy, the precursor alone still stops up to 650 °C in rev-vdW-DF2. Other residues, or fragments that don't reach bare C, can still shut the face, so that is no sign of stability either. Each functional takes free Co(acac)2 at its own lowest spin, with 1 unpaired electron in rev-vdW-DF2, but 3 in r²SCAN+rVV10. On the face they all began from rev-vdW-DF2's spin, so one that favours another may bind it too weakly, by up to several tenths of an eV. Up to 400 °C the film is etched as CoCl2 in only some functionals (375 to 400 °C in r²SCAN+rVV10; 375 to 400 °C in optB88-vdW; 400 °C in RPBE), so that may be their error. Near or below the simulated amounts of O*, DFT's layers rebuild the face or react, so their saturation is unsure, and a real face may go on reacting."}]}, {"quantity": "the width of the film's window of self-limited growth up to 400 °C, in K (25 for each temperature in it)", "methods_and_checks": ["Our own mean-field simulations of thermal ALD on one face of the film, every 25 °C from 50 to 650 °C, with rate constants from plane-wave DFT: rev-vdW-DF2's structures and vibrations, and each functional's single points. Doses are 10 Pa of the precursor for 2 s and 100 Pa of each co-reactant for 10 s. optB88-vdW is close kin to rev-vdW-DF2, and RPBE has no dispersion, which can give a molecule a false barrier to landing. The model has only the film's own surface and buries free carbon only where a quantity says so, so it can miss the decomposition that ends a real window. It assumes that by-products never return, so that an uphill cycle can run, that a dose of Si or B limits itself, and that just one layer of a compound film can react in a cycle, and mixes freely. It also assumes that H and a co-reactant's own species don't crowd the precursor's, though in DFT's layers they do. Many windows rest on that, so a note gives rev-vdW-DF2's value with shared crowding where it differs. Each cycle has its own list of steps, whose choice can change a carbon-bearing precursor's growth hundreds of times, and decide whether there is any. A full layer can jam, since a step's products need their whole size in it, which can give a false lack of growth. Growth can be very sensitive to those sizes: making one residue 7% smaller cut one cycle's a hundredfold, and giving fragments that differ only in H their own sizes, in place of one, moved some onsets by over 200 K, in several functionals alike. Growth counts as the film's where it's near its composition, the precursor doesn't go on depositing with its residues, and no one foreign solid stays favoured, with over one atom a nm² of its foreign elements on the face, through all the doses (in unlimited growth, the precursor's) of the last cycle, or of most of the last ones where they swing. One usually is after some dose, so a real film may be impure. Growth doesn't count as self-limited where a longer dose of the precursor, or of a co-reactant with Al or Zn, was found to raise the deposit steeply, to several layers. All four functionals put every checked deposition from a halide, a carbonyl or RuO4 too far uphill, by about half of its enthalpy's mean size, so a lack of growth, or etching, may be false even where they agree. This model missed our pass mark against published processes (70% of each outcome right, and temperatures within 50 K, better than guessing their median and 75% in order). So did an earlier version, whose cases guided its changes. It ran at its own doses, on flat faces, and is fitted to no case, but wasn't built blind to any. Growth counted, self-limited or not, at any temperature that the paper tried, unless one foreign solid stayed favoured. The figures are rev-vdW-DF2's. Its new cases are too few for a pass. Of 6 processes that grew the metal, it grew it in 3, but all of those are just old cases with one more dose. In 6 that grew an oxide or a nitride, it grew no metal, but nothing else either. For 7 precursors, its temperatures of decomposition were a mean 219 K from the published ones (42% of the absolute temperature; +162 K with its sign), or 120 K (23%; +40 K) if their carbon can become graphite, against 85 K for guessing their median. Many of the published ones are only upper bounds, and one is disputed. On the old cases, which are no test of the changes, it grew the metal in 19 of the 24 that did (RPBE in 4, and rev-vdW-DF2 in 2 if every adsorbate crowds every other), and wrongly in 3 of the 11 that didn't. It was off by 78 K (16%; +58 K) in 18 lowest reported temperatures of growth, against 47 K for guessing, and by 267 K (50%; +255 K) in 8 of decomposition, or 126 K (24%; +37 K) with graphite, against 86 K. Temperatures outside 50 to 650 °C count as those ends, and without graphite 9 of the 15 precursors didn't decompose below 650 °C. Most of the processes that grew the metal burn the ligands of Ru, Rh or Ir, and none confirms the model's growth from a chloride, or of a silicide or an aluminide. The model also missed our pass mark on published processes for Co, Cu, Ni, Pt, W and four nitrides, with no silicide or aluminide among them. They were listed beforehand, but the model was then changed after runs on closely related cycles, and a few weren't calculated. In rev-vdW-DF2 it grew the metal in 13 of 15 that did (7 if every adsorbate crowds every other, and 4 in RPBE), though two of those were only a Cu precursor's own decomposition. The count stayed at 13 until more of nitrogen's steps were added, which made it 14, but that came after these results had been seen, so the gain is no test. It grew the metal in just 2 of 12 more that had been set aside as poorer tests. It grew a conducting nitride in 2 of 10 that did, and only from 450 °C. Of 28 that gave an oxide, another nitride or nothing, it wrongly grew the conductor in 11 (4 with that crowding), and nothing in 14. With O₂ or O₃ as the only co-reactant, all 12 processes of Co, Cu, Ni and W really gave oxides, but it gave the metal in 7. It was off by a mean 122 K (23% of the absolute temperature; +89 K with its sign) in 11 lowest reported temperatures of growth, most of all on the nitrides, against 79 K for guessing their median. In 11 temperatures of decomposition, many only bounds and none on Cu or Ni, it was off by 264 K (51%; +264 K), or 135 K (26%; +84 K) with graphite, against 66 K. Those figures count as 650 °C the 2 that didn't grow below that, and the 7 that didn't decompose (1 with graphite)."], "members": [{"member": "Si2Cl6 and then H2", "note": "The precursor's carbon has no sink in the model's main runs, so any that stays shuts the face, and limits the growth by assumption. A lack of deposition by the precursor alone, or a window's upper end, is therefore no sign that it's stable. In the other limit, if its carbon can also become graphite with no barrier, which may be too easy, the precursor alone still stops up to 650 °C in rev-vdW-DF2. Other residues, or fragments that don't reach bare C, can still shut the face, so that is no sign of stability either. Each functional takes free Co(acac)2 at its own lowest spin, with 1 unpaired electron in rev-vdW-DF2, but 3 in r²SCAN+rVV10. On the face they all began from rev-vdW-DF2's spin, so one that favours another may bind it too weakly, by up to several tenths of an eV. Near or below the simulated amounts of O*, DFT's layers rebuild the face or react, so their saturation is unsure, and a real face may go on reacting.", "rev-vdW-DF2": 0.0, "r²SCAN+rVV10": 0.0, "optB88-vdW": 0.0, "RPBE": 0.0}, {"member": "Si2H6", "note": "The precursor's carbon has no sink in the model's main runs, so any that stays shuts the face, and limits the growth by assumption. A lack of deposition by the precursor alone, or a window's upper end, is therefore no sign that it's stable. In the other limit, if its carbon can also become graphite with no barrier, which may be too easy, the precursor alone still stops up to 650 °C in rev-vdW-DF2. Other residues, or fragments that don't reach bare C, can still shut the face, so that is no sign of stability either. Each functional takes free Co(acac)2 at its own lowest spin, with 1 unpaired electron in rev-vdW-DF2, but 3 in r²SCAN+rVV10. On the face they all began from rev-vdW-DF2's spin, so one that favours another may bind it too weakly, by up to several tenths of an eV.", "rev-vdW-DF2": 0.0, "r²SCAN+rVV10": 0.0, "optB88-vdW": 0.0, "RPBE": 0.0}, {"member": "Si3H8", "note": "The precursor's carbon has no sink in the model's main runs, so any that stays shuts the face, and limits the growth by assumption. A lack of deposition by the precursor alone, or a window's upper end, is therefore no sign that it's stable. In the other limit, if its carbon can also become graphite with no barrier, which may be too easy, the precursor alone still stops up to 650 °C in rev-vdW-DF2. Other residues, or fragments that don't reach bare C, can still shut the face, so that is no sign of stability either. Each functional takes free Co(acac)2 at its own lowest spin, with 1 unpaired electron in rev-vdW-DF2, but 3 in r²SCAN+rVV10. On the face they all began from rev-vdW-DF2's spin, so one that favours another may bind it too weakly, by up to several tenths of an eV.", "rev-vdW-DF2": 0.0, "r²SCAN+rVV10": 0.0, "optB88-vdW": 0.0, "RPBE": 0.0}, {"member": "SiCl4 and then H2", "note": "The precursor's carbon has no sink in the model's main runs, so any that stays shuts the face, and limits the growth by assumption. A lack of deposition by the precursor alone, or a window's upper end, is therefore no sign that it's stable. In the other limit, if its carbon can also become graphite with no barrier, which may be too easy, the precursor alone still stops up to 650 °C in rev-vdW-DF2. Other residues, or fragments that don't reach bare C, can still shut the face, so that is no sign of stability either. Each functional takes free Co(acac)2 at its own lowest spin, with 1 unpaired electron in rev-vdW-DF2, but 3 in r²SCAN+rVV10. On the face they all began from rev-vdW-DF2's spin, so one that favours another may bind it too weakly, by up to several tenths of an eV. Near or below the simulated amounts of O*, DFT's layers rebuild the face or react, so their saturation is unsure, and a real face may go on reacting.", "rev-vdW-DF2": 0.0, "r²SCAN+rVV10": 0.0, "optB88-vdW": 0.0, "RPBE": 0.0}, {"member": "SiH2Cl2", "note": "The precursor's carbon has no sink in the model's main runs, so any that stays shuts the face, and limits the growth by assumption. A lack of deposition by the precursor alone, or a window's upper end, is therefore no sign that it's stable. In the other limit, if its carbon can also become graphite with no barrier, which may be too easy, the precursor alone still stops up to 650 °C in rev-vdW-DF2. Other residues, or fragments that don't reach bare C, can still shut the face, so that is no sign of stability either. Each functional takes free Co(acac)2 at its own lowest spin, with 1 unpaired electron in rev-vdW-DF2, but 3 in r²SCAN+rVV10. On the face they all began from rev-vdW-DF2's spin, so one that favours another may bind it too weakly, by up to several tenths of an eV. Near or below the simulated amounts of O* and SiCl*, DFT's layers rebuild the face or react, so their saturation is unsure, and a real face may go on reacting.", "rev-vdW-DF2": 0.0, "r²SCAN+rVV10": 0.0, "optB88-vdW": 0.0, "RPBE": 0.0}, {"member": "SiH2I2", "note": "The precursor's carbon has no sink in the model's main runs, so any that stays shuts the face, and limits the growth by assumption. A lack of deposition by the precursor alone, or a window's upper end, is therefore no sign that it's stable. In the other limit, if its carbon can also become graphite with no barrier, which may be too easy, the precursor alone still stops up to 650 °C in rev-vdW-DF2. Other residues, or fragments that don't reach bare C, can still shut the face, so that is no sign of stability either. Each functional takes free Co(acac)2 at its own lowest spin, with 1 unpaired electron in rev-vdW-DF2, but 3 in r²SCAN+rVV10. On the face they all began from rev-vdW-DF2's spin, so one that favours another may bind it too weakly, by up to several tenths of an eV.", "rev-vdW-DF2": 0.0, "r²SCAN+rVV10": 0.0, "optB88-vdW": 0.0, "RPBE": 0.0}, {"member": "SiH3CH3", "note": "The precursor's carbon has no sink in the model's main runs, so any that stays shuts the face, and limits the growth by assumption. A lack of deposition by the precursor alone, or a window's upper end, is therefore no sign that it's stable. In the other limit, if its carbon can also become graphite with no barrier, which may be too easy, the precursor alone still stops up to 650 °C in rev-vdW-DF2. Other residues, or fragments that don't reach bare C, can still shut the face, so that is no sign of stability either. Each functional takes free Co(acac)2 at its own lowest spin, with 1 unpaired electron in rev-vdW-DF2, but 3 in r²SCAN+rVV10. On the face they all began from rev-vdW-DF2's spin, so one that favours another may bind it too weakly, by up to several tenths of an eV.", "rev-vdW-DF2": 0.0, "r²SCAN+rVV10": 0.0, "optB88-vdW": 0.0, "RPBE": 0.0}, {"member": "SiH3Cl", "note": "The precursor's carbon has no sink in the model's main runs, so any that stays shuts the face, and limits the growth by assumption. A lack of deposition by the precursor alone, or a window's upper end, is therefore no sign that it's stable. In the other limit, if its carbon can also become graphite with no barrier, which may be too easy, the precursor alone still stops up to 650 °C in rev-vdW-DF2. Other residues, or fragments that don't reach bare C, can still shut the face, so that is no sign of stability either. Each functional takes free Co(acac)2 at its own lowest spin, with 1 unpaired electron in rev-vdW-DF2, but 3 in r²SCAN+rVV10. On the face they all began from rev-vdW-DF2's spin, so one that favours another may bind it too weakly, by up to several tenths of an eV. Near or below the simulated amounts of O* and SiCl*, DFT's layers rebuild the face or react, so their saturation is unsure, and a real face may go on reacting.", "rev-vdW-DF2": 0.0, "r²SCAN+rVV10": 0.0, "optB88-vdW": 0.0, "RPBE": 0.0}, {"member": "SiH3N(CH3)2", "note": "The precursor's carbon has no sink in the model's main runs, so any that stays shuts the face, and limits the growth by assumption. A lack of deposition by the precursor alone, or a window's upper end, is therefore no sign that it's stable. In the other limit, if its carbon can also become graphite with no barrier, which may be too easy, the precursor alone still stops up to 650 °C in rev-vdW-DF2. Other residues, or fragments that don't reach bare C, can still shut the face, so that is no sign of stability either. Each functional takes free Co(acac)2 at its own lowest spin, with 1 unpaired electron in rev-vdW-DF2, but 3 in r²SCAN+rVV10. On the face they all began from rev-vdW-DF2's spin, so one that favours another may bind it too weakly, by up to several tenths of an eV. Near or below the simulated amounts of O*, DFT's layers rebuild the face or react, so their saturation is unsure, and a real face may go on reacting.", "rev-vdW-DF2": 0.0, "r²SCAN+rVV10": 0.0, "optB88-vdW": 0.0, "RPBE": 0.0}, {"member": "SiH4", "note": "The precursor's carbon has no sink in the model's main runs, so any that stays shuts the face, and limits the growth by assumption. A lack of deposition by the precursor alone, or a window's upper end, is therefore no sign that it's stable. In the other limit, if its carbon can also become graphite with no barrier, which may be too easy, the precursor alone still stops up to 650 °C in rev-vdW-DF2. Other residues, or fragments that don't reach bare C, can still shut the face, so that is no sign of stability either. Each functional takes free Co(acac)2 at its own lowest spin, with 1 unpaired electron in rev-vdW-DF2, but 3 in r²SCAN+rVV10. On the face they all began from rev-vdW-DF2's spin, so one that favours another may bind it too weakly, by up to several tenths of an eV.", "rev-vdW-DF2": 0.0, "r²SCAN+rVV10": 0.0, "optB88-vdW": 0.0, "RPBE": 0.0}, {"member": "SiH4 and then H2", "note": "The precursor's carbon has no sink in the model's main runs, so any that stays shuts the face, and limits the growth by assumption. A lack of deposition by the precursor alone, or a window's upper end, is therefore no sign that it's stable. In the other limit, if its carbon can also become graphite with no barrier, which may be too easy, the precursor alone still stops up to 650 °C in rev-vdW-DF2. Other residues, or fragments that don't reach bare C, can still shut the face, so that is no sign of stability either. Each functional takes free Co(acac)2 at its own lowest spin, with 1 unpaired electron in rev-vdW-DF2, but 3 in r²SCAN+rVV10. On the face they all began from rev-vdW-DF2's spin, so one that favours another may bind it too weakly, by up to several tenths of an eV. Near or below the simulated amounts of O*, DFT's layers rebuild the face or react, so their saturation is unsure, and a real face may go on reacting.", "rev-vdW-DF2": 0.0, "r²SCAN+rVV10": 0.0, "optB88-vdW": 0.0, "RPBE": 0.0}, {"member": "SiHCl3 and then H2", "note": "The precursor's carbon has no sink in the model's main runs, so any that stays shuts the face, and limits the growth by assumption. A lack of deposition by the precursor alone, or a window's upper end, is therefore no sign that it's stable. In the other limit, if its carbon can also become graphite with no barrier, which may be too easy, the precursor alone still stops up to 650 °C in rev-vdW-DF2. Other residues, or fragments that don't reach bare C, can still shut the face, so that is no sign of stability either. Each functional takes free Co(acac)2 at its own lowest spin, with 1 unpaired electron in rev-vdW-DF2, but 3 in r²SCAN+rVV10. On the face they all began from rev-vdW-DF2's spin, so one that favours another may bind it too weakly, by up to several tenths of an eV. Up to 400 °C the film is etched as CoCl2 in only some functionals (375 to 400 °C in r²SCAN+rVV10; 375 to 400 °C in optB88-vdW; 400 °C in RPBE), so that may be their error. Near or below the simulated amounts of O*, DFT's layers rebuild the face or react, so their saturation is unsure, and a real face may go on reacting.", "rev-vdW-DF2": 0.0, "r²SCAN+rVV10": 0.0, "optB88-vdW": 0.0, "RPBE": 0.0}], "agreement": {"margin": 25.0, "all methods but RPBE": {"on_each_member's_sign": {"agree": 0, "disagree": 0, "too_close_to_tell": 12}, "on_each_pair's_order": {"agree": 0, "disagree": 0, "too_close_to_tell": 66}}, "all methods": {"on_each_member's_sign": {"agree": 0, "disagree": 0, "too_close_to_tell": 12}, "on_each_pair's_order": {"agree": 0, "disagree": 0, "too_close_to_tell": 66}}, "r²SCAN+rVV10 against rev-vdW-DF2": {"on_each_member's_sign": {"agree": 0, "disagree": 0, "too_close_to_tell": 12}, "on_each_pair's_order": {"agree": 0, "disagree": 0, "too_close_to_tell": 66}, "mean_difference": 0.0, "mean_absolute_difference_as_percent_of_the_mean_size": null, "mean_absolute_difference_in_changes_between_members_as_percent_of_their_mean_size": null}, "optB88-vdW against rev-vdW-DF2": {"on_each_member's_sign": {"agree": 0, "disagree": 0, "too_close_to_tell": 12}, "on_each_pair's_order": {"agree": 0, "disagree": 0, "too_close_to_tell": 66}, "mean_difference": 0.0, "mean_absolute_difference_as_percent_of_the_mean_size": null, "mean_absolute_difference_in_changes_between_members_as_percent_of_their_mean_size": null}, "RPBE against rev-vdW-DF2": {"on_each_member's_sign": {"agree": 0, "disagree": 0, "too_close_to_tell": 12}, "on_each_pair's_order": {"agree": 0, "disagree": 0, "too_close_to_tell": 66}, "mean_difference": 0.0, "mean_absolute_difference_as_percent_of_the_mean_size": null, "mean_absolute_difference_in_changes_between_members_as_percent_of_their_mean_size": null}}}]}